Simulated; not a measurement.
{"reaction": "ScBr3 + (CH3)3CNH2 → Sc((CH3)3CNH)Br2 + HBr", "what": "Protolysis in the gas: the (CH3)3CNH of (CH3)3CNH2 takes the place of Br on Sc, and that leaves with its H.", "about": "One reaction of two uncharged molecules in the gas. The first is a precursor for atomic layer or chemical vapour deposition, a fragment of one or the product of its earlier exchanges, and the other a co-reactant, etchant, by-product or radical that it may meet. Such reactions run where doses overlap, and are only analogues of those on a surface. The reaction was listed by rule, so the same pair may react faster in another way, and its molecules may never have been made. Each is taken as a monomer, though some, such as BH3 and many of Al's, dimerise. Formulas show which atoms are joined, and no multiple bonds.", "method": {"program": "PySCF 2.15.1, in Gaussian basis sets with density fitting. Elements beyond Kr have scalar-relativistic core potentials, and lighter ones no relativity.", "search": "The learned potential OrbMol-v2 searched each molecule's shapes, conformers and spins. It sought the path from random guesses with the bonds half made, and by drawing the free molecules together, and followed each saddle down on both sides. Isomers of one complex are taken to interconvert freely.", "structures": "The lowest few forms of each molecule and the lowest path's saddles were relaxed in ωB97X-D3(BJ), in def2-TZVP with def2-SVP on C and H. So were that path's intermediates, and the reactants' complex and the deepest one where the potential binds them by over 34 kJ/mol, in one whole spin. That functional also gave the harmonic vibrations (by finite differences), the dipoles, the Mayer bond orders and the Hirshfeld charges, whose free atoms are spherical, spin-restricted Hartree–Fock ones.", "energies": "Single points on those structures in def2-TZVPD, with no counterpoise correction. ωB97M-V is the main method, and each molecule has the spin that is lowest in it. Open shells are unrestricted, and so is a singlet saddle, pair's complex or molecule with a partly filled d shell, where ωB97X-D3(BJ) finds that lower. Those states were tested for stability only in that functional, from which the others start. The d⁰ molecules of Cr, Ru and Os were tested too, unless a doubt says otherwise, but are taken as open shells only where all four functionals prefer that by 8 kJ/mol or more, since exact exchange favours it. Other singlet molecules are restricted and untested. r²SCAN has no exact exchange, and usually puts barriers too low. Spin–orbit coupling is left out, but for the levels of free O, OH and halogen atoms, which are from separate first-order PBE0 runs in our DFT code.", "CCSD(T)": "On restricted Hartree–Fock orbitals with a frozen core, in def2-TZVPP, plus MP2's change on going to def2-QZVPP. It isn't extrapolated to a complete basis. Transition metals' outer s and p shells, and the d shells of Ga to Br and In to I, are correlated in these valence bases with no counterpoise correction, which overbinds their saddles and complexes (by up to 26 kJ/mol, or 39%, in a few tests in MP2).", "thermal_terms": "Ideal gases at 1 bar, of rigid rotors with unscaled harmonic vibrations, each in one conformer. The entropy of modes under about 100 cm⁻¹ is damped by Grimme's formula. All the methods share these terms.", "rates": "Transition-state theory from the free reactants over each saddle, with Eckart's tunnelling. That is in series with their meeting, as hard spheres 5 Å across, and with the products' parting, by detailed balance with such a meeting (or for a single product, with its falling apart at kT/h). They're forward rates, in the limit of high pressure, with any complex in a steady state. An error of 10 kJ/mol changes one eightfold at 300 °C. The shared entropies' error can be tenfold too, and isn't in the spread."}, "known_errors": ["Against measurements on small molecules, ωB97M-V missed three of our five marks. Its reaction enthalpies are off by 7 kJ/mol on average (8%) in 27 cases with no transition metal, which passed, and by 20 (24%) in 14 with one, which missed. Its 16 rates of abstraction are off threefold on average, which passed. Its 12 other rates are off twentyfold, and their changes between like cases by 106%, which missed. The worst are its only two of transition metals: Ti(NMe2)4 with NH3 is ten million times too slow, for no known reason, and Fe(CO)4 with H2, which changes spin, 20,000 times too fast. Its 20 activation energies are off by 7 kJ/mol (42%), which missed. In that order CCSD(T), which lacks that Ti case, is off by 6%, 16%, elevenfold, eightfold and 21%. Four more cases have no calculated rate. Nearly all the rates are of silanes and germanes, and none is of Mo, W, Ru, Rh or Ir, nor of an exchange between centres, a silylation, an addition to an oxo or a transfer of O.", "In 47 random cases with a rate, most of them small, a separate search from other random starts gave one over ten times higher in 1 (2%), by 300,000 times, and over ten times lower in 2.", "DFT refines only the potential's lowest saddle for a stage, unless that fails. "], "molecules": {"ScBr3": {"spin": "singlet", "reacting_bonds": ["Sc–Br 2.41 Å, order 1.12"], "charges_e": ["Sc +0.59"], "dipole_D": 0.01, "symmetry_number": 6}, "(CH3)3CNH2": {"spin": "singlet", "reacting_bonds": ["H–N 1.02 Å, order 0.99"], "dipole_D": 1.29, "symmetry_number": 1}, "Sc((CH3)3CNH)Br2": {"spin": "singlet", "reacting_bonds": ["Sc–N 1.93 Å, order 1.03"], "charges_e": ["Sc +0.52"], "dipole_D": 5.25, "symmetry_number": 1}, "HBr": {"spin": "singlet", "reacting_bonds": ["H–Br 1.42 Å, order 0.99"], "dipole_D": 0.95, "symmetry_number": 1}}, "reaction_enthalpy_at_298_K_kJ_mol": {"ωB97M-V": 78.4, "PW6B95-D3(BJ)": 81.6, "PBE0-D3(BJ)": 81.0, "r²SCAN-D4": 82.9, "CCSD(T)": 72.5, "range": "10.4 kJ/mol, 13% of their mean size", "signs": "agree"}, "of_which_zero_point_kJ_mol": -15.0, "reaction_entropy_at_298_K_J_mol_K": -24.7, "ωB97M-V_reaction_free_energy_at_1_bar_kJ_mol": {"100 °C": 87.9, "200 °C": 90.6, "300 °C": 93.2, "400 °C": 95.7}, "paths": [{"whole_spin": "singlet", "tries": 72, "path": "The lowest found. A lower one may exist.", "stages": [{"no_barrier": "On the potential the free products can fall together into the reactants' complex with no barrier. ωB97X-D3(BJ) single points at 19 places on that approach, from +2 to -292 kJ/mol over those molecules in their lowest spins, show none over 4 kJ/mol, though one between two of them wouldn't show, and that functional and basis tend to bind more than ωB97M-V does."}], "lowest_complexes_found": [{"what": "the reactants' complex", "enthalpy_over_the_free_reactants_at_298_K_kJ_mol": {"ωB97M-V": -176.0, "PW6B95-D3(BJ)": -172.2, "PBE0-D3(BJ)": -177.1, "r²SCAN-D4": -171.3, "range": "5.8 kJ/mol, 3% of their mean size", "signs": "agree"}, "entropy_at_298_K_J_mol_K": -167.0, "parting": ["Sc–Br 2.45 Å, order 1.04", "H–N 1.02 Å, order 0.95"], "forming": ["Sc–N 2.24 Å, order 0.46", "H–Br 3.14 Å, order 0.00"], "charge_on_the_first_reactants_atoms_e": -0.34}]}], "rates": {"no_saddle": "The methods enter only by the reaction's free energy, so their agreement says nothing of the rate's error.", "°C": [100, 200, 300, 400], "log10_rate_constant_cm3_per_molecule_and_s": {"ωB97M-V": [-21.9, -19.5, -18.0, -16.9], "PW6B95-D3(BJ)": [-22.3, -19.9, -18.2, -17.1], "PBE0-D3(BJ)": [-22.2, -19.8, -18.2, -17.1], "r²SCAN-D4": [-22.5, -20.0, -18.4, -17.2], "CCSD(T)": [-21.0, -18.9, -17.4, -16.4], "range": [1.5, 1.1, 1.0, 0.8]}, "ωB97M-V_log10_chance_per_collision": [-12.3, -10.0, -8.5, -7.4], "ωB97M-V_limited_at_300_°C_by": "the products' parting, so this is only a ceiling, and the need to line up can make the real rate far lower"}, "doubts": ["Some of these results are doubtful; see the notes after them."], "notes_on_the_results": {"doubts": ["At 100 °C and 1 bar a complex's free energy in ωB97M-V is 113 kJ/mol under both the free reactants' and the products'. So once collisions have cooled it the pair can be held there, and the products may come far more slowly than this rate, which counts only free reactants."]}, "run_times": ["search over shapes, conformers and spins, with the learned potential OrbMol-v2, 4 runs (2 to 18 atoms): 14 to 51 s each on 4 vCPUs (AMD EPYC, Intel Xeon).", "ωB97X-D3(BJ) relaxations and vibrations, and single points in four functionals, in PySCF, 2 runs (4 to 18 atoms): 132 to 1,691 s each on 8 vCPUs (AMD EPYC).", "ωB97X-D3(BJ) relaxations and vibrations, and single points in four functionals, in PySCF, 2 runs (2 to 16 atoms): 10 to 340 s each on 4 vCPUs (AMD EPYC).", "search for a reaction's path, with the learned potential OrbMol-v2 (20 atoms): 706 s on 16 vCPUs (AMD EPYC).", "ωB97X-D3(BJ) single points along a path, in PySCF (20 atoms): 340 s on 16 vCPUs (AMD EPYC).", "ωB97X-D3(BJ) relaxation of a complex, its vibrations, and single points in four functionals, in PySCF (20 atoms): 1,990 s on 16 vCPUs (AMD EPYC).", "CCSD(T) in a triple-zeta basis, and MP2 in that and a quadruple-zeta one, in PySCF (4 atoms): 346 s on 8 vCPUs (AMD EPYC).", "CCSD(T) in a triple-zeta basis, and MP2 in that and a quadruple-zeta one, in PySCF (16 atoms): 439 s on 16 vCPUs (AMD EPYC).", "CCSD(T) in a triple-zeta basis, and MP2 in that and a quadruple-zeta one, in PySCF (18 atoms): 8,253 s on 32 vCPUs (Intel Xeon).", "CCSD(T) in a triple-zeta basis, and MP2 in that and a quadruple-zeta one, in PySCF (2 atoms): 6 s on 4 vCPUs (AMD EPYC)."]}